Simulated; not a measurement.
{"formula": "ScGaTe3", "space_group": "Pnma", "property": "orbital make-up of the electronic states", "method": {"name": "r²SCAN+rVV10, with Löwdin's projections of the states", "program": "our DFT code", "known_error": "In our tests on 61 crystals, our DFT code and VASP agreed within 0.05 eV on a centre and 1 point on a share nine times in ten, but another choice of orbitals often changes a share by 10 to 60% of itself, and typically moves a centre by 0.1 eV, or by 0.3 for an early metal's d and 0.7 for a metal's p."}, "notes": ["Our DFT code projects the states on free atoms' orbitals, made orthogonal by Löwdin's method, and our own script averages over energy, so counts and shares are approximate.", "A shell's centre is the mean energy of the middle 80% of its filled states, over all its element's atoms, and its marks are the means around their 10% and 90% points. Its count includes its share of the bonds, so a formally empty shell has one too.", "Energies are from the valence-band top, and states are counted down to −17 eV. A shell may have gaps between its marks, so its centre is a mean and needn't be a level. Weight in a distant band can pull a mark far out, and the centre too.", "The shares of the highest filled and the lowest empty state are means over any states that are degenerate with them. Those within 0.3 eV can differ, since a flatter band nearby can outweigh that state.", "The rest of the states lies in shells that aren't named, such as most elements' outer s, or in no orbital, as between the atoms. Most metals' empty p shells aren't projected on, so their neighbours' counts and shares take in part of that weight.", "The d shell of Sc is wide enough to take in part of the neighbours' states, so its weight in the filled states can be too high.", "These states are calculated without spin–orbit coupling, which would split Te 5p.", "The remaining notes are on the crystal's structure and ground state.", "Without spin–orbit coupling, a narrow gap in r²SCAN+rVV10 of a compound of Sb, Te, Hg or Tl can be too wide as well as too narrow.", "With spin–orbit coupling a gap in r²SCAN+rVV10 is usually too narrow, so it needn't be nearer the real one than the gap without."], "caution": "The crystal's structure or ground state is in some doubt; see the notes after the results.", "values": {"filled_shells": {"Sc 3d": {"electrons_per_atom": 1.7, "centre_eV": -2.3, "lower_mark_eV": null, "upper_mark_eV": -1.2}, "Ga 4s": {"electrons_per_atom": 1.1, "centre_eV": -7.35, "lower_mark_eV": -11.9, "upper_mark_eV": -4.8}, "Ga 4p": {"electrons_per_atom": 2.0, "centre_eV": null, "lower_mark_eV": null, "upper_mark_eV": -1.8}, "Te 5s": {"electrons_per_atom": 1.7, "centre_eV": -11.01, "lower_mark_eV": -11.9, "upper_mark_eV": -7.5}, "Te 5p": {"electrons_per_atom": 4.4, "centre_eV": -2.43, "lower_mark_eV": -4.7, "upper_mark_eV": -1.0}}, "shares_within_0.3_eV_of_the_valence_band_top_percent": {"Te 5p": 94, "Sc 3d": 3, "Ga 4p": 1, "the rest": 2}, "shares_within_0.3_eV_of_the_conduction_band_bottom_percent": {"Sc 3d": 59, "Te 5p": 15, "Ga 4s": 14, "Ga 4p": 4, "Te 5s": 3, "the rest": 6}, "shares_of_the_highest_filled_state_percent": {"Te 5p": 98, "the rest": 2}, "shares_of_the_lowest_empty_state_percent": {"Sc 3d": 57, "Te 5p": 17, "Ga 4s": 12, "Ga 4p": 4, "Te 5s": 2, "the rest": 9}}, "structure": {"cell": {"a": 11.172, "b": 4.126, "c": 13.683}, "sites": [["Sc", "4c", 0.1053, 0.25, 0.1196], ["Ga", "4c", 0.2724, 0.25, 0.7938], ["Te", "4c", 0.0811, 0.25, 0.9031], ["Te", "4c", 0.0866, 0.25, 0.3337], ["Te", "4c", 0.2138, 0.25, 0.6093]], "relaxed_in": "r²SCAN+rVV10", "starting_structure": "a guess, made by putting other elements into another crystal's structure, and relaxing or resizing it with learned potentials"}, "ground_state": {"method": "r²SCAN+rVV10", "program": "our DFT code", "energy_above_hull_meV_per_atom": 0, "magnetic_order": "none"}, "notes_on_the_results": {"notes": ["Part of Ga 4p lies far down, among the s bands, which pull its lower mark down to −11.2 eV, and can pull its centre too, which comes out at −5.04 eV, so neither is given as a value.", "Part of Sc 3d lies far down, among the s bands, which pull its lower mark down to −7.2 eV, so that isn't given as a value.", "The remaining notes are on the crystal's structure and ground state.", "The ground state's band edges weren't searched for again with spin–orbit coupling, so its gap with that may be too wide."]}, "run_times": {"this_property": ["Our DFT code, r²SCAN+rVV10 single point with density of states (20 atoms, 63 k-points, 280-point k-mesh for the density of states): 69 s on 16 vCPUs (AMD EPYC)."]}}